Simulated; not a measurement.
{"formula": "K5NbO5", "space_group": "C2/c", "property": "effective masses", "method": {"name": "r²SCAN without spin–orbit coupling or phonons, as the bare bands' conductivity masses, averaged over each edge's carriers at 300 K", "program": "The DFT code and BoltzTraP2 26.3.1", "known_error": "We have no test on bands as narrow as its holes', whose masses depend strongly on the functional, and whose real carriers often hop as small polarons, while in our tests the electrons' masses of 12 semiconductors were 8% off HSE06's."}, "notes": ["A carrier's mass is the harmonic mean over directions.", "The distance to the next band is the least at one k-point, among the states within 0.1 eV of the edge.", "Values are capped at 50 mₑ. A heavier mass is only rough, and the interpolation's noise can make it far too light.", "Coordinates of k are in the reciprocal axes of the conventional cell.", "The remaining notes are on the crystal's structure and ground state.", "In a wide-gap oxide of Ti, V, Nb, Ta, Mo or W, the gap in r²SCAN is typically 0 to 15% below the measured edge of absorption, by our tests."], "values": {"electron_mass_mₑ": 0.61, "electron_masses_by_direction_mₑ": {"at 23° from the normal to the bc plane": 0.59, "along b": 0.6, "at 4° from [10−1]": 0.66}, "electron_density_of_states_mass_mₑ": 0.6, "effective_density_of_conduction_states_at_300_K_per_cm3": 1.2e+19, "conduction_bottom_at": "Γ", "distance_to_the_next_conduction_band_eV": 0.77, "hole_mass_mₑ": 20, "hole_masses_by_direction_mₑ": {"at 15° from [10−1]": 8.2, "at 11° from [101]": "over 50", "along b": "over 50"}, "hole_density_of_states_mass_mₑ": 23, "effective_density_of_valence_states_at_300_K_per_cm3": 2.8e+21, "valence_top_at": "near k = (0.56, 0, −0.57)", "distance_to_the_next_valence_band_eV": 0.0}, "structure": {"cell": {"a": 6.88, "b": 11.464, "c": 10.866, "beta": 108.07}, "sites": [["K", "4e", 0, 0.0647, 0.25], ["K", "8f", 0.1074, 0.1383, 0.5436], ["K", "8f", 0.1273, 0.4044, 0.0947], ["Nb", "4e", 0, 0.6518, 0.25], ["O", "4e", 0, 0.8193, 0.25], ["O", "8f", 0.154, 0.351, 0.6201], ["O", "8f", 0.218, 0.433, 0.8713]], "relaxed_in": "r²SCAN", "starting_structure": "a guess, made by putting other elements into another crystal's structure, and relaxing or resizing it with learned potentials"}, "ground_state": {"method": "r²SCAN", "program": "dft", "energy_above_hull_meV_per_atom": 0, "magnetic_order": "none"}, "notes_on_the_results": {"notes": ["Holes, whose edge lies at a point near k = (0.56, 0, −0.57): 8.15 mₑ at 15° from [10−1], 70 at 11° from [101] and 100 along b, with a harmonic mean of 20.4. Their density-of-states mass, with all bands and valleys, is 23.2 mₑ. At the edge's own wavevector, the next band lies 0.04 eV lower. Among the states within 0.1 eV of the edge, that vertical distance falls to zero."]}, "run_times": {"this_property": ["r²SCAN single point with band energies, 5 runs (22 atoms, 24 k-points): from 8 s (bands at 42 k-points) to 68 s (bands at 320 k-points) on 16 vCPUs (Intel Xeon), summing to 2.9 min.", "r²SCAN single point with band energies (22 atoms, 24 k-points, bands at 1 k-point): 8 s on 4 vCPUs (Intel Xeon).", "BoltzTraP2, band interpolation and Boltzmann transport (22 atoms, 12 bands, 526 irreducible k-points): 9 s on 4 vCPUs (Intel Xeon).", "Together these used 47 vCPU-minutes."]}}